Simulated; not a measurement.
{"property": "local vibrational modes of a defect", "host": "monoclinic ZrO₂", "formula": "ZrO2", "defect": "Ca on a site of Zr paired with Si on a site of Zr", "symbol": "Ca_Zr–Si_Zr", "charge": "-2", "space_group_of_the_host": "P2_1/c", "series": ["Local modes of Si on a site of Zr paired with another defect, in monoclinic ZrO₂", "Local modes of Ca_Zr–Si_Zr in monoclinic ZrO₂, by charge", "Local modes of Ca_Zr–Si_Zr(-2) across hosts"], "method": "Every value is calculated by DFT, and not measured, in the plane-wave PAW program VASP 6.6.1, and is in the meta-GGA r²SCAN unless it's under another method's name. The cell has 72 sites, on the lattice of r²SCAN in our DFT code, with one mean-value k-point, a cutoff of 500 eV and the PAW files Ca_sv_GW, O_GW_new, Si and Zr_sv_GW. Its charge has a uniform background, and its forces no correction for that. Each run began with a rough one in PBEsol, from neutral atoms, whose mismatch in charge can set off a BRMIX warning there. The form and spin that it starts from were the lowest at this charge in HSE06, in a search of many sites, shapes and spins in our DFT code, on an earlier build, in which this charge is stable for some Fermi levels. That leaves out states whose carrier spreads into the host's bands. Such a search misses a lower form in about 4% of cases. r²SCAN relaxed that start, and moved the light atom (Si#1) by ±0.02 Å along three axes. The other force constants began as the perfect supercell's in r²SCAN, with guessed springs for new bonds. Those that a local mode needs were then calculated, by further moves along it, until at least 95% of it lay along calculated moves. That analysis is by our own code. To compare methods, the screened hybrid HSE06 and the GGAs PBEsol and RPBE were each set to relax the defect in that cell, and to move it there along the highest of those modes, up to three (only the highest of a degenerate set), allowing for a small change in their shape. All keep that one lattice. Each method's own would change its values. There is no dispersion term, spin–orbit coupling, temperature or zero-point expansion of the lattice.", "lab_check": "For modes of heavier atoms, r²SCAN passed a check against 45 measured lines in semiconductors, with none in an oxide. It found no mode for one. Its harmonic values of the rest were 2.0% off on average and 9% at worst, and its changes between defects in one host were 8% off, with the right sign in 269 of the 270 that were over 3%. HSE06 was about 2% off, and PBEsol and RPBE 3 to 4% too low. Over both H and heavier atoms, 45 isotope shifts were 4.6% off. Most of the measured lines were read in abstracts, reviews and tables, and no mode in a gap of the host's bands was among them.", "known_error": "In 95 defects in oxides, nitrides and other crystals with wide gaps, a cell of about twice this size changed local modes by 0.5% on average and 2.6% at most, but for one that relaxed otherwise. A 2×2×2 k-mesh changed those of about 120 defects by 0.2% on average and 3% at most. Harder PAW files at 950 eV changed 115 defects' modes by 0.5% on average and 7% at most. Moving every atom changed three defects' by at most 0.2%. A mode near a band's edge can count as local in one cell and not in another, and one can be missed if it's weakly localised, above all in a gap, or if it lies mostly on a displaced neighbour. Under 1,000 cm⁻¹ HSE06's values, which come from its forces, are now and then rough. ", "definitions": "A local mode here lies outside the perfect crystal's phonon bands (over 1% above their top, or in a gap and 2.5% clear of them), and has at least 30% of its kinetic energy on the light atoms and their neighbours. The defect's other atoms may have modes of their own, which are given apart, and only where they were calculated and lie over 2% above the bands. The point group is that of the atoms within about 3 Å of the defect, to 0.05 Å. Modes that it makes degenerate are given as one, at their mean, since the cell's shape and its k-points can split them, and can lower the point group too. Wavenumbers are harmonic unless they're called anharmonic, and are for each element's commonest isotope. Whether a mode shows in infrared absorption or Raman scattering isn't calculated. A light atom's force constants and own wavenumbers are with every other atom held, along its three principal axes, and aren't lines of a spectrum. Its quartiles are those of the wavenumbers among which its kinetic energy along that axis is shared once all atoms move. Inside the host's bands these are rough, since they rest mostly on the perfect crystal's force constants, and are no sharp lines. A small v is a vacancy.", "structure_in_r²SCAN": {"shape": "One Si lies 0.57 Å from a 7-fold site of Zr, with 4 O at 1.62 to 1.69 Å. One Ca lies on a 7-fold site of Zr, with 7 O at 2.21 to 2.44 Å. Those two atoms are 3.01 Å apart.", "point_group": "C1", "atoms_Å": {"Si#1": "0.000 0.000 0.000", "O#2": "-1.272 -0.975 -0.224", "O#3": "-0.577 1.387 0.706", "O#4": "0.164 0.593 -1.550", "O#5": "1.064 -0.926 0.936", "Ca#6": "-1.857 -0.271 -2.356"}, "largest_force_left_eV/Å": 0.005}, "electrons_in_r²SCAN": {"net_spin_μB": 0, "least_gap_within_one_spin_at_the_k_point_eV": 4.35, "energies_of_other_net_spins_above_it_unrelaxed_eV": {"2 μB": 4.36}}, "top_of_the_host's_phonon_bands_in_r²SCAN": "806 cm⁻¹, from the force constants of a perfect cell of 144 sites. Those lack the long-range field of the longest longitudinal optical waves, which may lie higher, or in a gap. Without that field a gap among the optical bands can also close, and a mode in it then isn't listed.", "local_modes": [{"r²SCAN_wavenumber_cm⁻¹": 977, "degeneracy": 1, "lies": "21% above the host's phonon bands", "motion": "It mainly stretches O#2–Si#1.", "shares_of_its_kinetic_energy": {"O#2": 0.73, "Si#1": 0.19, "O#4": 0.03}, "moves_for_a_longest_of_1": {"Si#1": "0.30 0.23 0.09", "O#2": "-0.75 -0.66 -0.04", "O#3": "-0.02 0.07 0.04", "O#4": "0.07 0.11 -0.17", "O#5": "0.04 -0.03 0.03"}, "changes_of_bonds_with_those_moves": {"Si#1–O#2": 1.38, "Si#1–O#4": 0.17}, "isotopes_in_r²SCAN": [{"change": "³⁰Si in place of ²⁸Si at Si#1", "wavenumber_cm⁻¹": 971, "shift_cm⁻¹": -6.0}, {"change": "¹⁸O in place of ¹⁶O at O#2", "wavenumber_cm⁻¹": 937, "shift_cm⁻¹": -39.9}], "by_method_cm⁻¹": {"r²SCAN": 977, "HSE06": 978, "PBEsol": 946, "RPBE": 956}, "methods'_range_as_%_of_their_mean": 3.3}, {"r²SCAN_wavenumber_cm⁻¹": 871, "degeneracy": 1, "lies": "8% above the host's phonon bands", "shares_of_its_kinetic_energy": {"O#3": 0.46, "Si#1": 0.25, "O#4": 0.2}, "moves_for_a_longest_of_1": {"Si#1": "0.07 -0.55 0.06", "O#2": "0.03 -0.01 0.05", "O#3": "-0.29 0.79 0.55", "O#4": "0.19 0.27 -0.57", "O#5": "-0.06 0.08 -0.05"}, "changes_of_bonds_with_those_moves": {"Si#1–O#2": -0.29, "Si#1–O#3": 1.44, "Si#1–O#4": 0.89, "Si#1–O#5": -0.48}, "isotopes_in_r²SCAN": [{"change": "³⁰Si in place of ²⁸Si at Si#1", "wavenumber_cm⁻¹": 864, "shift_cm⁻¹": -7.1}, {"change": "¹⁸O in place of ¹⁶O at O#3", "wavenumber_cm⁻¹": 853, "shift_cm⁻¹": -17.7}], "by_method_cm⁻¹": {"r²SCAN": 871, "HSE06": 876, "PBEsol": 842, "RPBE": 849}, "methods'_range_as_%_of_their_mean": 3.9}, {"r²SCAN_wavenumber_cm⁻¹": 823, "degeneracy": 1, "lies": "2% above the host's phonon bands, but so near them that the longest longitudinal optical waves, which the cell lacks, may reach it", "shares_of_its_kinetic_energy": {"O#4": 0.29, "Si#1": 0.28, "O#3": 0.17, "O#5": 0.03}, "moves_for_a_longest_of_1": {"Si#1": "-0.16 -0.01 0.72", "O#2": "0.15 0.12 0.04", "O#3": "0.20 -0.59 -0.43", "O#4": "0.26 0.42 -0.87", "O#5": "-0.16 0.13 -0.22"}, "changes_of_bonds_with_those_moves": {"Si#1–O#2": -0.22, "Si#1–O#3": -1.1, "Si#1–O#4": 1.67, "Si#1–O#5": -0.6}, "isotopes_in_r²SCAN": [{"change": "³⁰Si in place of ²⁸Si at Si#1", "wavenumber_cm⁻¹": 816, "shift_cm⁻¹": -7.5}], "by_method_cm⁻¹": {"r²SCAN": 823, "HSE06": 829, "PBEsol": 798, "RPBE": 804}, "methods'_range_as_%_of_their_mean": 3.8}], "light_atoms_in_r²SCAN": [{"atom": "Si#1", "neighbours_Å": {"O#2": 1.619, "O#3": 1.66, "O#4": 1.667, "O#5": 1.693}, "principal_axes": [{"axis": "-0.57 -0.78 -0.25", "force_constant_eV/Å²": 42.2, "own_wavenumber_cm⁻¹": 641, "quartiles_cm⁻¹": [370, 540, 870]}, {"axis": "0.43 -0.54 0.73", "force_constant_eV/Å²": 38.8, "own_wavenumber_cm⁻¹": 614, "quartiles_cm⁻¹": [360, 560, 780]}, {"axis": "0.70 -0.31 -0.64", "force_constant_eV/Å²": 31.6, "own_wavenumber_cm⁻¹": 554, "quartiles_cm⁻¹": [280, 490, 750]}]}], "bonds_by_method_Å": {"mean from Si#1 to O#2, O#3 and O#4": {"r²SCAN": 1.649, "HSE06": 1.648, "PBEsol": 1.661, "RPBE": 1.66}}, "host_crystal": {"primitive_cell_Å": ["5.1534 0.0000 -0.0098", "0.0000 5.2249 0.0000", "-0.8617 0.0000 5.2606"], "supercell_matrices": {"72 sites": [[-1, 1, 1], [-1, -1, 1], [1, 0, 2]]}}, "run_times": ["r²SCAN relaxation, force constants and local modes, in VASP, in the small cell (72 atoms): 2,768 s on 16 vCPUs (AMD EPYC).", "HSE06 relaxation and displacements, in VASP, in the small cell (72 atoms): 5,096 s on 32 vCPUs (AMD EPYC).", "PBEsol relaxation and displacements, in VASP, in the small cell (72 atoms): 506 s on 16 vCPUs (AMD EPYC).", "RPBE relaxation and displacements, in VASP, in the small cell (72 atoms): 491 s on 16 vCPUs (AMD EPYC).", "r²SCAN single point at another spin, in VASP, in the small cell (72 atoms): 249 s on 16 vCPUs (AMD EPYC)."]}